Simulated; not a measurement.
{"series": "Adsorption of the hydrides of C, N, O and F on AlN(10-10), with one F on each top Al and one H on each top N", "what_changes": "the element", "about": "These values are gathered from the members' own records, and the series may have further members that aren't given here. A pair of members is compared in the methods that have both. The methods disagree on it if two put it in opposite orders, each by more than any stated margin, and it's otherwise too close to tell if one is within that margin. Signs are counted likewise. A percentage is null where the mean size is within the margin. Agreement between methods doesn't show that they're right.", "quantities": [{"quantity": "adsorption energy, in eV", "methods_and_checks": ["Plane-wave PAW DFT, with one adsorbate in a periodic slab's cell. A learned potential proposed the poses, r²SCAN+rVV10 relaxed the best, and the other functionals took its lowest structure, which they relaxed again on metals and left as it was elsewhere, so another form may be lower in them. Each value is for the lowest structure found in which the adsorbate stays whole, counted from the clean slab and the free adsorbate, and is negative for binding. A member that reacted in every start, or in effect in its lowest structure, is missing. Reactions weren't searched for and no barrier was calculated, so a member with no remark on a lower product may be only metastable too. Members can also differ in their cell, as each one's coverage shows, and unlike surfaces in their slab's thickness and in how fully they're ended."], "members": [{"member": "NH3", "note": "1.1 per nm²; hydrogen-bonded; its class is unchecked against measurements", "r²SCAN+rVV10": -0.67, "rev-vdW-DF2": -0.61, "RPBE-D3": -0.61, "HSE06-D3": -0.66, "ωB97M-V": -0.65}, {"member": "H2O", "note": "1.1 per nm²; hydrogen-bonded; its class is unchecked against measurements", "r²SCAN+rVV10": -0.69, "rev-vdW-DF2": -0.6, "RPBE-D3": -0.58, "HSE06-D3": -0.63, "ωB97M-V": -0.67}, {"member": "HF", "note": "1.1 per nm²; hydrogen-bonded; its class is unchecked against measurements", "r²SCAN+rVV10": -0.56, "rev-vdW-DF2": -0.45, "RPBE-D3": -0.42, "HSE06-D3": -0.47, "ωB97M-V": -0.5}], "agreement": {"margin": 0.05, "all methods": {"on_each_member's_sign": {"agree": 3, "disagree": 0}, "on_each_pair's_order": {"agree": 2, "disagree": 0, "too_close_to_tell": 1}}, "rev-vdW-DF2 against r²SCAN+rVV10": {"on_each_member's_sign": {"agree": 3, "disagree": 0}, "on_each_pair's_order": {"agree": 2, "disagree": 0, "too_close_to_tell": 1}, "mean_difference": 0.0867, "mean_absolute_difference_as_percent_of_the_mean_size": 13.5, "mean_absolute_difference_in_changes_between_members_as_percent_of_their_mean_size": 38.5}, "RPBE-D3 against r²SCAN+rVV10": {"on_each_member's_sign": {"agree": 3, "disagree": 0}, "on_each_pair's_order": {"agree": 2, "disagree": 0, "too_close_to_tell": 1}, "mean_difference": 0.103, "mean_absolute_difference_as_percent_of_the_mean_size": 16.1, "mean_absolute_difference_in_changes_between_members_as_percent_of_their_mean_size": 61.5}, "HSE06-D3 against r²SCAN+rVV10": {"on_each_member's_sign": {"agree": 3, "disagree": 0}, "on_each_pair's_order": {"agree": 2, "disagree": 0, "too_close_to_tell": 1}, "mean_difference": 0.0533, "mean_absolute_difference_as_percent_of_the_mean_size": 8.3, "mean_absolute_difference_in_changes_between_members_as_percent_of_their_mean_size": 61.5}, "ωB97M-V against r²SCAN+rVV10": {"on_each_member's_sign": {"agree": 3, "disagree": 0}, "on_each_pair's_order": {"agree": 2, "disagree": 0, "too_close_to_tell": 1}, "mean_difference": 0.0333, "mean_absolute_difference_as_percent_of_the_mean_size": 5.2, "mean_absolute_difference_in_changes_between_members_as_percent_of_their_mean_size": 30.8}}}]}